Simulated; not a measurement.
{"material": "Cmcm TiSi₂(010) on Ia-3 Lu₂O₃(100)", "family": "metals on semiconductors and insulators", "design": {"substrate": "Lu2O3", "film": "TiSi2 Cmcm", "fit": 1}, "method": "Our DFT code. r²SCAN+rVV10 with PAW at 480 eV and a dipole correction, on two stoichiometric slabs that meet at one interface, in vacuum. A metal's slab is about 12 Å thick, and another's about 18 to 22 Å, or less in the densest crystals. The learned potential PET-MAD, with D3, thins the strained film, relaxes each slab's far face, and searches the placings of a few stored endings. It moves a magnetic metal, and some other magnets, only as a whole, and those thin as a usual metal does. For up to three pairs of endings, DFT then relaxes up to 6 Å on each side of the interface, with the rest of the film rigid, and the same atoms of each slab alone. The values are those of the pair with the highest work of separation less the cost of its two cuts, which is the potential's less what the bare slabs gain in DFT. Band edges are the unstrained bulk crystals' in HSE06, plus spin–orbit shifts from r²SCAN in VASP where an element is as heavy as Cu (in a magnet, only with Se, Br, Te or I). They are lined up by the atoms' potentials in each slab's middle, and followed to the interface along any field there. Where a metal's carriers enter r²SCAN's own bands, they are read just behind the relaxed atoms. The crystals were relaxed once beforehand in VASP's r²SCAN+rVV10, and PET-MAD ranked their faces.", "check_against_measurements": {"summary": "The barriers were compared with published measurements on 249 pairs, whatever face was measured and with a pair's two barriers related by its measured gap, and were 0.45 eV off for electrons and 0.53 for holes (root mean square), with the largest misses on wide gaps. Their differences between two substrates under one metal beat predicting none, though for electrons only narrowly without the gaps of over 5 eV, but those between two metals on one substrate didn't: they were 0.44 eV off against 0.38, though 70% of those measured at 0.2 eV or more had the right sign. The works were compared with those of 62 pairs, mostly from liquid drops on ceramics or glass and then raised by 28% (the median by which the solid metals' calculated surface energies exceed their liquids' measured surface tensions), and were 0.76 J/m² too high on average, most of all on nitrides, SiC and diamond, and their differences were worse than predicting none (1.04 against 0.54 J/m²). The dipole is unchecked. Where two metals' barriers were calculated to differ by 0.65 eV or more, the measured difference was typically a third of that, so a ranking of metals is the calculation's, and may not hold in real contacts. The 25 electron barriers that were calculated at 0.6 eV or less, with 1.5 eV or more for holes, were 0.5 eV too low on average. About a fifth of the library was added after this comparison: most of its magnets, ordered alloys and semimetals, every crystal of over 24 atoms, and those with Pr, Nd or a noble gas. Eleven electron barriers with those metals, seven of them Cr's, were then 0.77 eV off, or 0.43 without Cr on BN, which was 2.2 eV too low. Three more were stopped unfinished.", "properties": {"electron barrier": {"bar": "missed, with an error in a change of substrate of 0.63 eV, against a bar of 0.40 and 1.31 for predicting no change", "least_change_taken_as_resolved": "0.65 eV"}, "hole barrier": {"bar": "missed, with an error in a change of substrate of 0.80 eV, against a bar of 0.40 and 1.71 for predicting no change", "least_change_taken_as_resolved": "0.8 eV"}}, "failed": {"a barrier's change between two metals on one substrate": "an error of 0.44 eV, against a bar of 0.40 and 0.38 for predicting no change", "work of separation": "an error in a change of 1.04 J/m², against a bar of 0.45 and 0.54 for predicting no change"}}, "known_limit": "Against measurements of liquid metals on crystals with a gap, this method's works of separation did worse than predicting no change. They are those of ideal, clean faces, and can be many times the measured ones, above all on diamond, SiC and nitrides. Where our DFT code holds a lanthanide's 4f shell in the core, it uses pslibrary's PAW files with an added f projector. That projector was set by agreement with VASP, so a repeat in VASP isn't wholly independent.", "no_result": "The electrons did not reach self-consistency.", "run_times": ["structure search with the learned potential PET-MAD and D3 (256 atoms): 743 s on 16 vCPUs (Intel Xeon).", "r²SCAN+rVV10 potentials and edges of a bulk crystal in our DFT code (40 atoms): 13 s on 16 vCPUs (AMD EPYC).", "HSE06 band edges of a bulk crystal in our DFT code (40 atoms): 102 s on 60 vCPUs (AMD EPYC).", "r²SCAN+rVV10 relaxation of a slab in our DFT code, 4 runs (160 to 256 atoms): 1,199 to 8,380 s each on 16 vCPUs (AMD EPYC, Intel Xeon).", "r²SCAN+rVV10 relaxation of a slab in our DFT code, 2 runs (96 atoms): 64 to 94 s each on 16 vCPUs (Intel Xeon)."]}